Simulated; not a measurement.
{"series": "Ta clusters on TiN(111), with a full layer of O in the places of the next N", "what_changes": "the number of atoms", "about": "These values are gathered from the members' own records, and the series may have further members that aren't given here. A pair of members is compared in the methods that have both. The methods disagree on it if two put it in opposite orders, each by more than any stated margin, and it's otherwise too close to tell if one is within that margin. Signs are counted likewise. A percentage is null where the mean size is within the margin. Agreement between methods doesn't show that they're right.", "quantities": [{"quantity": "heaped less flat, for the whole cluster (positive if flat is lower), in eV", "methods_and_checks": ["Slab DFT in our DFT code, on the lowest flat and heaped clusters that a search with learned potentials and DFT found. Each semilocal method relaxed those, and any hybrid's or VASP's values are single points. A positive binding is a gain. One that breaks or much stretches a bond of the slab counts as reacted, and is used only where no other was found, or where most clusters react. A cluster is heaped if an atom sits on top of others, or stands over 1.2 Å above one and clearly further from the slab, so an upright one counts. Any other is called flat, and can be tilted, puckered or even three-dimensional. Either may be a saddle. This method missed our own marks against measurements. In r²SCAN+rVV10, dimers' binding on metals had a median error of 47% (0.09 eV; always guessing the measured median gives 34%), too strong in 6 of 14, with the right sign in 10 of 11 changes over 0.1 eV. Lone atoms' binding, nearly all on metals, had a median error of 26% (0.53 eV; always guessing the measured median gives 15%), too strong in 21 of 26, with the right sign in 48 of 62 changes over 0.1 eV. Whether the flat cluster of six is the lower gave the observed wetting in 50 of 59 pairs, and wrongly said 'wets' in 9 and 'does not wet' in 0, while guessing that metals alone are wetted gets 50. No nitride, silica or passivated face was among these. The search can miss a form's lowest cluster, and the slab, its mesh or a sheet's cell can be too small. A search of twice the effort from another seed, on 25 random pairs whose surface mostly stays intact, ended over 0.1 eV lower for 8 of 129 structures and as much higher for 1 (by at most 1.2 eV, or 11% of that one's binding against free atoms). It found 6 forms that the first hadn't, and missed 3. With a denser mesh (and a metal one layer thicker) or a wider sheet, the binding per atom of 12 clusters of four against free atoms moved by at most 0.09 eV (2%). Heaped less flat moved by at most 0.11 eV (10% of its mean size), but for one case whose new search missed the lowest heap, by 2.0 eV."], "members": [{"member": "2 atoms", "note": "A reacted structure lies 3.6 eV lower in r²SCAN+rVV10. Its own record lists doubts.", "r²SCAN+rVV10": 1.25, "RPBE": 0.81, "PBEsol": 1.29}, {"member": "3 atoms", "note": "A reacted structure lies 3.7 eV lower in r²SCAN+rVV10. Its own record lists doubts.", "r²SCAN+rVV10": 0.23, "RPBE": 0.14, "PBEsol": -0.24}, {"member": "5 atoms", "note": "Its flat form's atoms differ in height by 0.9 Å, so that form isn't a level layer. A reacted structure lies 4.6 eV lower in r²SCAN+rVV10. Its own record lists doubts.", "r²SCAN+rVV10": -1.04}, {"member": "6 atoms", "note": "A reacted structure lies 2.5 eV lower in r²SCAN+rVV10. Its own record lists doubts.", "r²SCAN+rVV10": -1.73, "RPBE": -1.96, "PBEsol": -2.61}], "agreement": {"margin": 0.05, "all methods": {"on_each_member's_sign": {"agree": 2, "disagree": 1}, "on_each_pair's_order": {"agree": 3, "disagree": 0}}, "RPBE against r²SCAN+rVV10": {"on_each_member's_sign": {"agree": 3, "disagree": 0}, "on_each_pair's_order": {"agree": 3, "disagree": 0}, "mean_difference": -0.253, "mean_absolute_difference_as_percent_of_the_mean_size": 23.7, "mean_absolute_difference_in_changes_between_members_as_percent_of_their_mean_size": 11.7}, "PBEsol against r²SCAN+rVV10": {"on_each_member's_sign": {"agree": 2, "disagree": 1}, "on_each_pair's_order": {"agree": 3, "disagree": 0}, "mean_difference": -0.437, "mean_absolute_difference_as_percent_of_the_mean_size": 43.3, "mean_absolute_difference_in_changes_between_members_as_percent_of_their_mean_size": 30.9}}}, {"quantity": "binding of the last atom, against a lone adatom, in eV", "methods_and_checks": ["Slab DFT in our DFT code, on the lowest flat and heaped clusters that a search with learned potentials and DFT found. Each semilocal method relaxed those, and any hybrid's or VASP's values are single points. A positive binding is a gain. One that breaks or much stretches a bond of the slab counts as reacted, and is used only where no other was found, or where most clusters react. A cluster is heaped if an atom sits on top of others, or stands over 1.2 Å above one and clearly further from the slab, so an upright one counts. Any other is called flat, and can be tilted, puckered or even three-dimensional. Either may be a saddle. This method missed our own marks against measurements. In r²SCAN+rVV10, dimers' binding on metals had a median error of 47% (0.09 eV; always guessing the measured median gives 34%), too strong in 6 of 14, with the right sign in 10 of 11 changes over 0.1 eV. Lone atoms' binding, nearly all on metals, had a median error of 26% (0.53 eV; always guessing the measured median gives 15%), too strong in 21 of 26, with the right sign in 48 of 62 changes over 0.1 eV. Whether the flat cluster of six is the lower gave the observed wetting in 50 of 59 pairs, and wrongly said 'wets' in 9 and 'does not wet' in 0, while guessing that metals alone are wetted gets 50. No nitride, silica or passivated face was among these. The search can miss a form's lowest cluster, and the slab, its mesh or a sheet's cell can be too small. A search of twice the effort from another seed, on 25 random pairs whose surface mostly stays intact, ended over 0.1 eV lower for 8 of 129 structures and as much higher for 1 (by at most 1.2 eV, or 11% of that one's binding against free atoms). It found 6 forms that the first hadn't, and missed 3. With a denser mesh (and a metal one layer thicker) or a wider sheet, the binding per atom of 12 clusters of four against free atoms moved by at most 0.09 eV (2%). Heaped less flat moved by at most 0.11 eV (10% of its mean size), but for one case whose new search missed the lowest heap, by 2.0 eV."], "members": [{"member": "2 atoms", "note": "A reacted structure lies 3.6 eV lower in r²SCAN+rVV10. Its own record lists doubts.", "r²SCAN+rVV10": -1.65, "RPBE": -1.88, "PBEsol": -2.29}, {"member": "3 atoms", "note": "A reacted structure lies 3.7 eV lower in r²SCAN+rVV10. Its own record lists doubts.", "r²SCAN+rVV10": 0.79, "RPBE": 0.78, "PBEsol": 0.53}, {"member": "6 atoms", "note": "A reacted structure lies 2.5 eV lower in r²SCAN+rVV10. Its own record lists doubts.", "r²SCAN+rVV10": 1.15, "RPBE": 1.05, "PBEsol": 1.22}], "agreement": {"margin": 0.05, "all methods": {"on_each_member's_sign": {"agree": 3, "disagree": 0}, "on_each_pair's_order": {"agree": 3, "disagree": 0}}, "RPBE against r²SCAN+rVV10": {"on_each_member's_sign": {"agree": 3, "disagree": 0}, "on_each_pair's_order": {"agree": 3, "disagree": 0}, "mean_difference": -0.113, "mean_absolute_difference_as_percent_of_the_mean_size": 9.5, "mean_absolute_difference_in_changes_between_members_as_percent_of_their_mean_size": 7.9}, "PBEsol against r²SCAN+rVV10": {"on_each_member's_sign": {"agree": 3, "disagree": 0}, "on_each_pair's_order": {"agree": 3, "disagree": 0}, "mean_difference": -0.277, "mean_absolute_difference_as_percent_of_the_mean_size": 27.0, "mean_absolute_difference_in_changes_between_members_as_percent_of_their_mean_size": 25.4}}}, {"quantity": "energy per atom over the bulk metal, in eV", "methods_and_checks": ["Slab DFT in our DFT code, on the lowest flat and heaped clusters that a search with learned potentials and DFT found. Each semilocal method relaxed those, and any hybrid's or VASP's values are single points. A positive binding is a gain. One that breaks or much stretches a bond of the slab counts as reacted, and is used only where no other was found, or where most clusters react. A cluster is heaped if an atom sits on top of others, or stands over 1.2 Å above one and clearly further from the slab, so an upright one counts. Any other is called flat, and can be tilted, puckered or even three-dimensional. Either may be a saddle. This method missed our own marks against measurements. In r²SCAN+rVV10, dimers' binding on metals had a median error of 47% (0.09 eV; always guessing the measured median gives 34%), too strong in 6 of 14, with the right sign in 10 of 11 changes over 0.1 eV. Lone atoms' binding, nearly all on metals, had a median error of 26% (0.53 eV; always guessing the measured median gives 15%), too strong in 21 of 26, with the right sign in 48 of 62 changes over 0.1 eV. Whether the flat cluster of six is the lower gave the observed wetting in 50 of 59 pairs, and wrongly said 'wets' in 9 and 'does not wet' in 0, while guessing that metals alone are wetted gets 50. No nitride, silica or passivated face was among these. The search can miss a form's lowest cluster, and the slab, its mesh or a sheet's cell can be too small. A search of twice the effort from another seed, on 25 random pairs whose surface mostly stays intact, ended over 0.1 eV lower for 8 of 129 structures and as much higher for 1 (by at most 1.2 eV, or 11% of that one's binding against free atoms). It found 6 forms that the first hadn't, and missed 3. With a denser mesh (and a metal one layer thicker) or a wider sheet, the binding per atom of 12 clusters of four against free atoms moved by at most 0.09 eV (2%). Heaped less flat moved by at most 0.11 eV (10% of its mean size), but for one case whose new search missed the lowest heap, by 2.0 eV."], "members": [{"member": "2 atoms", "note": "A reacted structure lies 3.6 eV lower in r²SCAN+rVV10. Its own record lists doubts.", "r²SCAN+rVV10": 3.3, "RPBE": 3.14, "PBEsol": 3.3}, {"member": "3 atoms", "note": "A reacted structure lies 3.7 eV lower in r²SCAN+rVV10. Its own record lists doubts.", "r²SCAN+rVV10": 2.76, "RPBE": 2.56, "PBEsol": 2.74}, {"member": "5 atoms", "note": "Its flat form's atoms differ in height by 0.9 Å, so that form isn't a level layer. A reacted structure lies 4.6 eV lower in r²SCAN+rVV10. Its own record lists doubts.", "r²SCAN+rVV10": 2.35, "RPBE": 2.2, "PBEsol": 2.27}, {"member": "6 atoms", "note": "A reacted structure lies 2.5 eV lower in r²SCAN+rVV10. Its own record lists doubts.", "r²SCAN+rVV10": 2.18, "RPBE": 2.02, "PBEsol": 2.05}], "agreement": {"margin": 0.04, "all methods": {"on_each_member's_sign": {"agree": 4, "disagree": 0}, "on_each_pair's_order": {"agree": 6, "disagree": 0}}, "RPBE against r²SCAN+rVV10": {"on_each_member's_sign": {"agree": 4, "disagree": 0}, "on_each_pair's_order": {"agree": 6, "disagree": 0}, "mean_difference": -0.167, "mean_absolute_difference_as_percent_of_the_mean_size": 6.3, "mean_absolute_difference_in_changes_between_members_as_percent_of_their_mean_size": 4.0}, "PBEsol against r²SCAN+rVV10": {"on_each_member's_sign": {"agree": 4, "disagree": 0}, "on_each_pair's_order": {"agree": 6, "disagree": 0}, "mean_difference": -0.0575, "mean_absolute_difference_as_percent_of_the_mean_size": 2.2, "mean_absolute_difference_in_changes_between_members_as_percent_of_their_mean_size": 11.9}}}]}